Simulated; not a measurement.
{"reaction": "Ni(CH2CHCH2)2 + HCOOH → Ni(CH2CHCH2)(HCOO) + CH3CHCH2", "what": "Protolysis in the gas: the HCOO of HCOOH takes the place of CH2CHCH2 on Ni, and that leaves with its H.", "abbreviations": {"CH2CHCH2": "allyl", "HCOO": "formate"}, "about": "One reaction of two uncharged molecules in the gas. The first is a precursor for atomic layer or chemical vapour deposition, a fragment of one or the product of its earlier exchanges, and the other a co-reactant, etchant, by-product or radical that it may meet. Such reactions run where doses overlap, and are only analogues of those on a surface. The reaction was listed by rule, so the same pair may react faster in another way, and its molecules may never have been made. Each is taken as a monomer, though some, such as BH3 and many of Al's, dimerise. Formulas show which atoms are joined, and no multiple bonds.", "method": {"program": "PySCF 2.15.1, in Gaussian basis sets with density fitting. Elements beyond Kr have scalar-relativistic core potentials, and lighter ones no relativity.", "search": "The learned potential OrbMol-v2 searched each molecule's shapes, conformers and spins. It sought the path from random guesses with the bonds half made, and by drawing the free molecules together, and followed each saddle down on both sides. Isomers of one complex are taken to interconvert freely.", "structures": "The lowest few forms of each molecule and the lowest path's saddles were relaxed in ωB97X-D3(BJ), in def2-TZVP with def2-SVP on C and H. So were that path's intermediates, and the reactants' complex and the deepest one where the potential binds them by over 34 kJ/mol, in one whole spin. That functional also gave the harmonic vibrations (by finite differences), the dipoles, the Mayer bond orders and the Hirshfeld charges, whose free atoms are spherical, spin-restricted Hartree–Fock ones.", "energies": "Single points on those structures in def2-TZVPD, with no counterpoise correction. ωB97M-V is the main method, and each molecule has the spin that is lowest in it. Open shells are unrestricted, and so is a singlet saddle, pair's complex or molecule with a partly filled d shell, where ωB97X-D3(BJ) finds that lower. Those states were tested for stability only in that functional, from which the others start. The d⁰ molecules of Cr, Ru and Os were tested too, unless a doubt says otherwise, but are taken as open shells only where all four functionals prefer that by 8 kJ/mol or more, since exact exchange favours it. Other singlet molecules are restricted and untested. r²SCAN has no exact exchange, and usually puts barriers too low. Spin–orbit coupling is left out, but for the levels of free O, OH and halogen atoms, which are from separate first-order PBE0 runs in our DFT code.", "CCSD(T)": "On restricted Hartree–Fock orbitals with a frozen core, in def2-TZVPP, plus MP2's change on going to def2-QZVPP. It isn't extrapolated to a complete basis. Transition metals' outer s and p shells, and the d shells of Ga to Br and In to I, are correlated in these valence bases with no counterpoise correction, which overbinds their saddles and complexes (by up to 26 kJ/mol, or 39%, in a few tests in MP2).", "thermal_terms": "Ideal gases at 1 bar, of rigid rotors with unscaled harmonic vibrations, each in one conformer. The entropy of modes under about 100 cm⁻¹ is damped by Grimme's formula. All the methods share these terms.", "rates": "Transition-state theory from the free reactants over each saddle, with Eckart's tunnelling. That is in series with their meeting, as hard spheres 5 Å across, and with the products' parting, by detailed balance with such a meeting (or for a single product, with its falling apart at kT/h). They're forward rates, in the limit of high pressure, with any complex in a steady state. An error of 10 kJ/mol changes one eightfold at 300 °C. The shared entropies' error can be tenfold too, and isn't in the spread."}, "known_errors": ["Against measurements on small molecules, ωB97M-V missed three of our five marks. Its reaction enthalpies are off by 7 kJ/mol on average (8%) in 27 cases with no transition metal, which passed, and by 20 (24%) in 14 with one, which missed. Its 16 rates of abstraction are off threefold on average, which passed. Its 12 other rates are off twentyfold, and their changes between like cases by 106%, which missed. The worst are its only two of transition metals: Ti(NMe2)4 with NH3 is ten million times too slow, for no known reason, and Fe(CO)4 with H2, which changes spin, 20,000 times too fast. Its 20 activation energies are off by 7 kJ/mol (42%), which missed. In that order CCSD(T), which lacks that Ti case, is off by 6%, 16%, elevenfold, eightfold and 21%. Four more cases have no calculated rate. Nearly all the rates are of silanes and germanes, and none is of Mo, W, Ru, Rh or Ir, nor of an exchange between centres, a silylation, an addition to an oxo or a transfer of O.", "In 47 random cases with a rate, most of them small, a separate search from other random starts gave one over ten times higher in 1 (2%), by 300,000 times, and over ten times lower in 2.", "DFT refines only the potential's lowest saddle for a stage, unless that fails. "], "molecules": {"Ni(CH2CHCH2)2": {"spin": "singlet", "reacting_bonds": ["Ni–C 1.97 Å, order 0.49; summed over that group's 3 donor atoms, 1.75"], "charges_e": ["Ni +0.10"], "dipole_D": 0.0, "symmetry_number": 2}, "HCOOH": {"spin": "singlet", "reacting_bonds": ["H–O 0.97 Å, order 0.95"], "dipole_D": 1.52, "symmetry_number": 1}, "Ni(CH2CHCH2)(HCOO)": {"spin": "singlet", "reacting_bonds": ["Ni–O 1.97 Å, order 0.49; summed over that group's 2 donor atoms, 0.99"], "charges_e": ["Ni +0.18"], "dipole_D": 2.03, "symmetry_number": 1}, "CH3CHCH2": {"spin": "singlet", "reacting_bonds": ["H–C 1.10 Å, order 0.96"], "dipole_D": 0.39, "symmetry_number": 1}}, "reaction_enthalpy_at_298_K_kJ_mol": {"ωB97M-V": -44.1, "PW6B95-D3(BJ)": -42.2, "PBE0-D3(BJ)": -30.5, "r²SCAN-D4": -27.6, "CCSD(T)": -39.7, "range": "16.5 kJ/mol, 45% of their mean size", "signs": "agree"}, "of_which_zero_point_kJ_mol": -1.1, "reaction_entropy_at_298_K_J_mol_K": 18.8, "ωB97M-V_reaction_free_energy_at_1_bar_kJ_mol": {"100 °C": -51.0, "200 °C": -52.8, "300 °C": -54.6, "400 °C": -56.2}, "paths": [{"whole_spin": "singlet", "tries": 176, "path": "The lowest that one search found. A lower one may exist.", "another_search": "Those tries were in two searches, and the other's path is 0.5 powers of ten slower at 300 °C in ωB97M-V.", "stages": [{"saddle_between": "the reactants' complex and the products' complex, by descents on the potential, whose saddle is like this one", "imaginary_mode_cm-1": "1235i", "enthalpy_over_the_free_reactants_at_298_K_kJ_mol": {"ωB97M-V": 34.6, "PW6B95-D3(BJ)": 38.4, "PBE0-D3(BJ)": 26.2, "r²SCAN-D4": -2.1, "range": "40.5 kJ/mol, 160% of their mean size", "signs": "differ"}, "of_which_zero_point_kJ_mol": -6.3, "entropy_at_298_K_J_mol_K": -170.7, "parting": ["Ni–C 1.95 Å, order 0.54; summed over that group's 3 donor atoms, 1.58", "H–O 1.34 Å, order 0.36"], "forming": ["Ni–O 2.11 Å, order 0.33; summed over that group's 2 donor atoms, 0.36", "H–C 1.41 Å, order 0.44"], "other_bonds_between_the_two": ["Ni–H 1.90 Å, order 0.16"], "charge_on_the_first_reactants_atoms_e": 0.2, "structure_Å": "Ni 0.00 0.00 0.00; C -0.79 -1.81 -0.63; H -1.19 -2.17 0.32; H -0.19 -2.51 -1.21; C -1.33 -0.68 -1.25; H -1.13 -0.47 -2.30; C -2.05 0.29 -0.42; H -2.40 1.19 -0.95; H -2.85 -0.15 0.19; C 1.90 -0.30 -0.46; H 2.35 -0.41 0.54; H 2.17 -1.05 -1.19; C 1.49 0.99 -0.90; H 1.35 1.18 -1.97; C 0.93 1.84 0.05; H 0.40 2.75 -0.26; H 1.29 1.83 1.09; O 0.10 -0.32 2.08; C -0.72 0.42 2.66; H -0.72 0.45 3.77; O -1.57 1.17 2.08; H -1.53 0.80 0.79"}]}], "rates": {"°C": [100, 200, 300, 400], "log10_rate_constant_cm3_per_molecule_and_s": {"ωB97M-V": [-19.8, -18.8, -18.0, -17.5], "PW6B95-D3(BJ)": [-20.3, -19.2, -18.4, -17.8], "PBE0-D3(BJ)": [-18.6, -17.8, -17.3, -16.8], "r²SCAN-D4": [-15.1, -15.0, -14.9, -14.8], "range": [5.2, 4.2, 3.5, 3.0]}, "ωB97M-V_log10_chance_per_collision": [-10.3, -9.4, -8.7, -8.2], "ωB97M-V_limited_at_300_°C_by": "a saddle", "ωB97M-V_tunnelling_factor_at_the_highest_saddle": [2.9, 1.9, 1.5, 1.4]}, "doubts": ["Some of these results are doubtful; see the notes after them."], "notes_on_the_results": {"doubts": ["CCSD(T) is unsure for Ni(CH2CHCH2)2, whose T1 diagnostic is 0.046.", "CCSD(T) is unsure for Ni(CH2CHCH2)(HCOO), whose T1 diagnostic is 0.051."]}, "run_times": ["search over shapes, conformers and spins, with the learned potential OrbMol-v2, 4 runs (5 to 17 atoms): 21 to 103 s each on 4 vCPUs (AMD EPYC).", "ωB97X-D3(BJ) relaxations and vibrations, and single points in four functionals, in PySCF, 2 runs (13 to 17 atoms): 648 to 743 s each on 8 vCPUs (AMD EPYC, Intel Xeon).", "ωB97X-D3(BJ) relaxations and vibrations, and single points in four functionals, in PySCF, 2 runs (5 to 9 atoms): 63 to 117 s each on 4 vCPUs (AMD EPYC).", "search for a reaction's path, with the learned potential OrbMol-v2, 2 runs (22 atoms): 799 to 1,159 s each on 16 vCPUs (AMD EPYC).", "ωB97X-D3(BJ) saddle search and vibrations, and single points in four functionals, in PySCF, 2 runs (22 atoms): 1,927 to 4,637 s each on 8 vCPUs (AMD EPYC).", "CCSD(T) in a triple-zeta basis, and MP2 in that and a quadruple-zeta one, in PySCF (17 atoms): 2,393 s on 32 vCPUs (AMD EPYC).", "CCSD(T) in a triple-zeta basis, and MP2 in that and a quadruple-zeta one, in PySCF, 2 runs (5 to 9 atoms): 26 to 78 s each on 4 vCPUs (AMD EPYC, Intel Xeon).", "CCSD(T) in a triple-zeta basis, and MP2 in that and a quadruple-zeta one, in PySCF (13 atoms): 1,974 s on 16 vCPUs (AMD EPYC)."]}